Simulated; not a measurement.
{"material": "Fddd Ag₂SO₄(001) on P-3m1 SrMg₂As₂(0001)", "family": "junctions of semiconductors and insulators", "design": {"substrate": "SrMg2As2", "film": "Ag2SO4", "fit": 1}, "method": "One abrupt interface between two stoichiometric slabs in vacuum, at 0 K, with the film strained to the substrate. Indices are on the axes of each space group's standard setting. Each crystal was relaxed beforehand in r²SCAN+rVV10 in VASP. The learned potential PET-MAD ranked its faces and endings, and with D3 chose the arrangement, and but for magnetic metals and some other magnets set the film's thinning and inner displacements and each slab's far face, which DFT holds as they are. r²SCAN+rVV10 in our DFT code (PAW, 480 eV, dipole correction) relaxed up to 6 Å on each side of the interface, and the same atoms of each slab alone, for up to three pairs of endings. The values are those of the pair with the highest work of separation less the cost of its two cuts, which is the potential's less what the bare slabs gain in DFT. Band edges are those of the unstrained bulk crystals in HSE06, plus any spin–orbit shift from r²SCAN in VASP, lined up by the atoms' potentials in each slab's middle, and followed to the interface along any field there.", "check_against_measurements": {"summary": "The valence offsets were compared with published measurements on 103 pairs, whatever face was measured, and the conduction offsets on 40, many of them derived from measured gaps. They were 0.91 and 0.93 eV off (root mean square). Half of the valence offsets were within 0.38 eV, but 19 missed by over 1 eV, and the worst by 3.9 eV. Sorted afterwards, those with a face that is said to be made neutral by a partly filled plane, or with a warning of a field, did no better than predicting no change, and those with a gap of over 6 eV were about 1.2 eV off. The work and the dipole are unchecked. About a fifth of the library was added after this comparison: most of its magnets, ordered alloys and semimetals, every crystal of over 24 atoms, and those with Pr, Nd or a noble gas.", "properties": {"valence offset": {"bar": "missed, with a mean error in a change of 0.92 eV, against a bar of 0.35 and 1.76 for predicting no change", "least_change_taken_as_resolved": "0.95 eV"}, "conduction offset": {"bar": "missed, with a mean error in a change of 0.70 eV, against a bar of 0.35 and 1.42 for predicting no change", "least_change_taken_as_resolved": "0.95 eV"}}}, "known_limit": "Our DFT code often warns that a k-mesh, which is shifted off Γ, lacks the crystal's symmetry. For 107 bulk crystals with that warning, the HSE06 gaps were within 0.1 eV of VASP's. Its effect on the slabs is untested.", "warnings": ["Nothing tests how far the two crystals would react in time, or whether this interface could be grown. Other faces, endings or oxygen contents can give very different values."], "caution": "Some of these results are doubtful; see the notes after them.", "substrate": {"formula": "SrMg2As2", "space_group": "P-3m1", "lattice_lengths_A": [4.402, 4.402, 7.389], "face": "(0001)", "cells_in_the_ending": 1, "outer_planes_before_relaxing": "Mg, As at 0.8 Å, Sr at 2.7 Å", "on_the_relaxed_bare_face": "each element's outermost atom lies at a depth of 0.0 Å for Mg, 0.6 Å for As and 2.6 Å for Sr", "hse06_gap_eV": 1.86, "r2scan_rvv10_gap_without_spin_orbit_coupling_eV": 1.7, "spin_orbit_coupling_included": true, "bare_ionisation_energy_eV": 4.18, "bare_electron_affinity_eV": 2.32}, "film": {"formula": "Ag2SO4", "space_group": "Fddd", "lattice_lengths_A": [5.774, 10.155, 12.617], "face": "(001)", "cells_in_the_ending": 1, "outer_planes_before_relaxing": "O₂, Ag₂S at 0.9 Å, O₂ at 1.7 Å", "on_the_relaxed_bare_face": "each element's outermost atom lies at a depth of 0.0 Å for O, 0.8 Å for S and 0.9 Å for Ag", "note": "The lattice lengths are the unstrained crystal's, and the bare levels the strained film's.", "hse06_gap_eV": 3.16, "r2scan_rvv10_gap_without_spin_orbit_coupling_eV": 1.77, "spin_orbit_coupling_included": true, "bare_ionisation_energy_eV": 7.13, "bare_electron_affinity_eV": 3.97}, "fit": "4 cells of Ag₂SO₄(001) on 7 of SrMg₂As₂(0001), with [1-10] along [5-4-10], in 117.5 Å² and 273 atoms; the film is strained by +0.9% and −0.7% in the plane and +0.1% along its normal", "values": {"valence_offset_eV": -1.33, "conduction_offset_eV": -0.02, "work_of_separation_J_per_m2": 1.24, "shortest_distance_across_A": 1.93, "interface_dipole_eV": 1.62, "alignment": "between types I and II, as the two conduction edges are nearly level"}, "standard_errors": {}, "definitions": {"valence_offset_eV": "The film's valence edge less the substrate's.", "conduction_offset_eV": "The film's conduction edge less the substrate's.", "work_of_separation_J_per_m2": "The energy to part the interface into two relaxed slabs, with the film still strained.", "shortest_distance_across_A": "The shortest distance between an atom of the substrate and one of the film.", "interface_dipole_eV": "How far joining raises the film's levels against the substrate's, from where a common vacuum level puts them."}, "search": ["the learned potential PET-MAD, with D3's dispersion, relaxed 32 placings, and has a work of separation of 1.25 J/m² for this one", "SrMg₂As₂ ends, before relaxing and in one cell of its face, in Mg, As at 0.8 Å, Sr at 2.7 Å", "Ag₂SO₄ ends, before relaxing and in one cell of its face, in O₂, Ag₂S at 0.9 Å, O₂ at 1.7 Å"], "other_endings": [], "bonding": "shortest distance across 1.93 Å (O–Mg, the film's atom first); contacts within 1.17 times their covalent radii and 0.7 Å of both atoms' shortest: O–Mg 5.1 per nm² at 1.93–2.04 Å, Ag–As 5.1 per nm² at 2.58–2.79 Å, Ag–Mg 1.7 per nm² at 2.85–3.10 Å", "structure": {"cell_A": [[-2.201, 11.437, 0.0], [-8.804, -7.624, 0.0], [0.0, 0.0, 53.76]], "symbols": "Mg As Sr As Mg Mg As Sr As Mg Mg As Sr As Mg Mg As Sr As Mg Mg As Sr As Mg Mg As Sr As Mg Mg As Sr As Mg Mg As Sr As Mg Mg As Sr As Mg Mg As Sr As Mg Mg As Sr As Mg Mg As Sr As Mg Mg As Sr As Mg Mg As Sr As Mg Mg As Sr As Mg Mg As Sr As Mg Mg As Sr As Mg Mg As Sr As Mg Mg As Sr As Mg Mg As Sr As Mg Mg As Sr As Mg O O Ag Ag S O O O O Ag Ag S O O O O Ag Ag S O O O O Ag Ag S O O O O Ag Ag S O O O O Ag Ag S O O O O Ag Ag S O O O O Ag Ag S O O O O Ag Ag S O O O O Ag Ag S O O O O Ag Ag S O O O O Ag Ag S O O O O Ag Ag S O O O O Ag Ag S O O O O Ag Ag S O O O O Ag Ag S O O O O Ag Ag S O O O O Ag Ag S O O O O Ag Ag S O O O O Ag Ag S O O O O Ag Ag S O O O O Ag Ag S O O O O Ag Ag S O O O O Ag Ag S O O", "substrate_atoms": 105, "positions_from_the_learned_potential_A": [[-4.41, -2.54, 7.2], [-6.61, -1.27, 7.79], [-6.6, -3.81, 9.8], [-4.4, -2.54, 11.72], [-6.6, -1.27, 12.52], [-4.4, -2.54, 14.42], [-6.6, -1.27, 15.23], [-6.6, -3.81, 17.17], [-4.4, -2.54, 19.1], [-6.6, -1.27, 19.91], [-4.4, -2.54, 21.81], [-6.61, -1.31, 22.61], [-6.66, -3.81, 24.67], [-4.2, -2.44, 26.93], [-6.41, -0.94, 27.33], [-6.61, 1.27, 7.2], [-8.81, 2.54, 7.79], [-8.8, 0.0, 9.8], [-6.6, 1.27, 11.72], [-8.8, 2.54, 12.52], [-6.6, 1.27, 14.42], [-8.8, 2.54, 15.23], [-8.8, 0.0, 17.17], [-6.6, 1.27, 19.1], [-8.8, 2.54, 19.91], [-6.6, 1.27, 21.81], [-8.82, 2.54, 22.58], [-8.82, -0.07, 24.53], [-6.54, 1.22, 25.88], [-8.44, 2.37, 27.23], [-2.21, 1.27, 7.2], [-4.4, 2.54, 7.79], [-4.4, 0.0, 9.8], [-2.2, 1.27, 11.72], [-4.4, 2.54, 12.52], [-2.2, 1.27, 14.42], [-4.4, 2.54, 15.23], [-4.4, 0.0, 17.17], [-2.2, 1.27, 19.1], [-4.4, 2.54, 19.91], [-2.2, 1.27, 21.81], [-4.39, 2.56, 22.57], [-4.33, -0.05, 24.41], [-2.23, 1.34, 26.14], [-4.46, 2.4, 26.92], [-4.41, 5.09, 7.2], [-6.61, 6.36, 7.79], [-6.6, 3.82, 9.8], [-4.4, 5.08, 11.72], [-6.6, 6.35, 12.52], [-4.4, 5.08, 14.42], [-6.6, 6.35, 15.23], [-6.6, 3.81, 17.17], [-4.4, 5.08, 19.1], [-6.6, 6.35, 19.91], [-4.4, 5.08, 21.81], [-6.61, 6.39, 22.65], [-6.66, 3.84, 24.45], [-4.58, 5.03, 26.48], [-6.81, 6.35, 27.33], [-8.81, 5.09, 7.2], [-8.81, -5.08, 7.79], [-8.8, -7.62, 9.8], [-8.8, 5.08, 11.72], [-8.8, -5.08, 12.52], [-8.8, 5.08, 14.42], [-8.8, -5.08, 15.23], [0.0, 0.0, 17.17], [-8.8, 5.08, 19.1], [-8.8, -5.08, 19.91], [-8.8, 5.08, 21.81], [-8.79, -5.07, 22.63], [-10.97, 3.81, 24.52], [-8.91, 4.99, 26.56], [-9.04, -5.19, 27.46], [-8.81, -2.54, 7.2], [-2.2, 6.36, 7.79], [-2.2, 3.82, 9.8], [-8.8, -2.54, 11.72], [-2.2, 6.35, 12.52], [-8.8, -2.54, 14.42], [-2.2, 6.35, 15.23], [-2.2, 3.81, 17.17], [-8.8, -2.54, 19.1], [-2.2, 6.35, 19.91], [-8.8, -2.54, 21.81], [-2.22, 6.36, 22.63], [-2.22, 3.84, 24.5], [-8.71, -2.51, 26.78], [-2.31, 6.22, 27.22], [-2.21, 8.9, 7.2], [-2.2, -1.27, 7.79], [-4.4, 7.63, 9.8], [-2.2, 8.9, 11.72], [-2.2, -1.27, 12.52], [-2.2, 8.9, 14.42], [-2.2, -1.27, 15.23], [-4.4, 7.62, 17.17], [-2.2, 8.9, 19.1], [-2.2, -1.27, 19.91], [-2.2, 8.9, 21.81], [-2.18, -1.31, 22.6], [-4.42, 7.65, 24.67], [-2.07, 8.85, 26.6], [-2.0, -0.99, 27.2], [-2.19, 7.11, 46.56], [-3.13, 9.38, 46.55], [-2.58, -0.65, 45.65], [-9.33, -1.9, 45.65], [-2.66, 8.24, 45.73], [-10.33, 1.1, 44.86], [-3.78, 7.74, 44.86], [-2.12, -0.85, 43.28], [-9.8, -1.75, 43.29], [-9.88, 0.86, 42.49], [-4.24, 7.98, 42.49], [-2.11, 5.37, 42.43], [-2.58, 6.49, 41.57], [-2.73, 9.98, 41.58], [-4.93, 8.07, 40.13], [-9.19, 0.77, 40.13], [-2.07, 9.93, 39.28], [-3.24, 6.53, 39.28], [-8.71, -0.35, 39.27], [-2.11, -1.75, 38.41], [-9.81, -0.85, 38.41], [-10.36, 2.01, 36.98], [-3.76, 6.83, 36.97], [-3.79, 9.39, 36.11], [-1.52, 7.07, 36.11], [-8.16, -3.2, 36.12], [-8.63, -2.09, 35.26], [-3.28, -0.51, 35.26], [-2.84, 7.3, 33.15], [-3.25, 9.68, 33.17], [-3.09, -0.56, 32.86], [-9.6, -1.48, 33.21], [-3.03, 8.5, 32.28], [-1.8, 8.69, 31.45], [-4.2, 8.32, 31.39], [-2.24, 0.62, 30.83], [-1.55, 5.59, 30.94], [-1.75, 8.98, 29.16], [-4.69, 8.0, 28.84], [-2.67, 5.33, 30.03], [-2.77, 6.54, 29.11], [-1.38, -0.62, 28.98], [-1.09, 1.39, 46.56], [-2.03, 3.66, 46.55], [-3.68, 5.07, 45.65], [-10.43, 3.81, 45.65], [-1.56, 2.52, 45.73], [-9.23, -4.62, 44.86], [-2.68, 2.03, 44.86], [-3.22, 4.87, 43.28], [-8.7, -7.47, 43.29], [-8.78, -4.86, 42.49], [-3.14, 2.26, 42.49], [-1.01, -0.35, 42.43], [-1.48, 0.77, 41.57], [-1.63, 4.26, 41.58], [-3.83, 2.35, 40.13], [-8.09, -4.95, 40.13], [-0.97, 4.21, 39.28], [-2.14, 0.81, 39.28], [-7.61, -6.06, 39.27], [-3.21, 3.97, 38.41], [-8.71, -6.57, 38.41], [-9.26, -3.71, 36.98], [-2.65, 1.11, 36.97], [-2.69, 3.67, 36.11], [-0.42, 1.35, 36.11], [-9.26, 2.51, 36.12], [-9.73, 3.63, 35.26], [-4.38, 5.21, 35.26], [-1.58, 1.52, 33.79], [-1.76, 3.95, 33.94], [-4.15, 5.03, 33.01], [-10.6, 4.11, 33.06], [-1.78, 2.78, 33.03], [-0.68, 2.9, 32.03], [-3.11, 2.78, 32.35], [-3.96, 5.18, 30.69], [-10.86, 3.88, 30.67], [-8.53, -3.52, 30.2], [-3.62, 2.37, 30.03], [-1.07, 0.46, 29.96], [-0.82, 1.75, 29.24], [-2.36, 4.15, 29.17], [-6.59, 3.29, 46.56], [-7.53, 5.56, 46.55], [-6.99, -4.46, 45.65], [-4.93, 1.91, 45.65], [-7.06, 4.43, 45.73], [-5.93, 4.92, 44.86], [-8.18, 3.93, 44.86], [-6.52, -4.66, 43.28], [-5.4, 2.06, 43.29], [-5.48, 4.67, 42.49], [-8.64, 4.17, 42.49], [-6.51, 1.56, 42.43], [-6.98, 2.67, 41.57], [-7.13, 6.16, 41.58], [-9.33, 4.26, 40.13], [-4.78, 4.58, 40.13], [-6.47, 6.12, 39.28], [-7.64, 2.72, 39.28], [-4.31, 3.47, 39.27], [-6.51, -5.56, 38.41], [-5.41, 2.96, 38.41], [-5.96, 5.82, 36.98], [-8.16, 3.02, 36.97], [-8.19, 5.58, 36.11], [-5.92, 3.26, 36.11], [-3.76, 0.61, 36.12], [-4.23, 1.72, 35.26], [-7.68, -4.32, 35.26], [-6.6, 3.19, 33.87], [-7.68, 5.36, 33.74], [-7.24, -4.61, 32.97], [-5.1, 1.53, 33.07], [-7.24, 4.17, 32.94], [-6.28, 4.6, 31.91], [-8.42, 3.51, 32.31], [-6.47, -5.5, 30.78], [-5.8, 1.84, 30.71], [-5.42, 4.22, 28.87], [-9.15, 4.38, 29.04], [-6.77, 1.19, 29.82], [-7.37, 2.26, 28.96], [-6.77, 6.22, 29.29], [-5.49, -2.42, 46.56], [-6.43, -0.15, 46.55], [-8.09, 1.26, 45.65], [-6.03, 7.63, 45.65], [-5.96, -1.29, 45.73], [-4.83, -0.8, 44.86], [-7.08, -1.79, 44.86], [-7.62, 1.06, 43.28], [-4.3, -3.66, 43.29], [-4.38, -1.05, 42.49], [-7.54, -1.55, 42.49], [-5.41, -4.16, 42.43], [-5.88, -3.04, 41.57], [-6.03, 0.44, 41.58], [-8.23, -1.46, 40.13], [-3.68, -1.14, 40.13], [-5.37, 0.4, 39.28], [-6.54, -3.0, 39.28], [-3.21, -2.25, 39.27], [-7.61, 0.16, 38.41], [-4.31, -2.76, 38.41], [-4.86, 0.1, 36.98], [-7.06, -2.7, 36.97], [-7.09, -0.14, 36.11], [-4.82, -2.46, 36.11], [-4.86, 6.33, 36.12], [-5.33, 7.44, 35.26], [-8.78, 1.4, 35.26], [-5.53, -2.4, 33.75], [-6.71, -0.28, 33.62], [-8.6, 1.18, 32.86], [-5.97, 7.25, 33.02], [-6.21, -1.46, 32.84], [-5.24, -0.94, 31.82], [-7.36, -2.12, 32.18], [-7.85, 0.47, 30.51], [-4.91, -3.65, 31.09], [-4.45, -1.66, 29.61], [-8.75, -1.05, 28.92], [-5.61, -4.51, 30.12], [-6.43, -3.68, 29.19], [-6.02, 0.21, 28.96]], "relaxed_positions_A": [[-4.41, -2.54, 7.2], [-6.61, -1.27, 7.79], [-6.6, -3.81, 9.8], [-4.4, -2.54, 11.72], [-6.6, -1.27, 12.52], [-4.4, -2.54, 14.42], [-6.6, -1.27, 15.23], [-6.6, -3.81, 17.17], [-4.4, -2.54, 19.1], [-6.6, -1.27, 19.91], [-4.4, -2.54, 21.81], [-6.6, -1.31, 22.61], [-6.66, -3.8, 24.67], [-4.2, -2.43, 26.93], [-6.42, -0.96, 27.35], [-6.61, 1.27, 7.2], [-8.81, 2.54, 7.79], [-8.8, 0.0, 9.8], [-6.6, 1.27, 11.72], [-8.8, 2.54, 12.52], [-6.6, 1.27, 14.42], [-8.8, 2.54, 15.23], [-8.8, 0.0, 17.17], [-6.6, 1.27, 19.1], [-8.8, 2.54, 19.91], [-6.6, 1.27, 21.81], [-8.82, 2.54, 22.58], [-8.81, -0.05, 24.54], [-6.53, 1.24, 25.95], [-8.46, 2.36, 27.25], [-2.21, 1.27, 7.2], [-4.4, 2.54, 7.79], [-4.4, 0.0, 9.8], [-2.2, 1.27, 11.72], [-4.4, 2.54, 12.52], [-2.2, 1.27, 14.42], [-4.4, 2.54, 15.23], [-4.4, 0.0, 17.17], [-2.2, 1.27, 19.1], [-4.4, 2.54, 19.91], [-2.2, 1.27, 21.81], [-4.39, 2.56, 22.57], [-4.33, -0.03, 24.42], [-2.23, 1.35, 26.19], [-4.45, 2.38, 26.99], [-4.41, 5.09, 7.2], [-6.61, 6.36, 7.79], [-6.6, 3.82, 9.8], [-4.4, 5.08, 11.72], [-6.6, 6.35, 12.52], [-4.4, 5.08, 14.42], [-6.6, 6.35, 15.23], [-6.6, 3.81, 17.17], [-4.4, 5.08, 19.1], [-6.6, 6.35, 19.91], [-4.4, 5.08, 21.81], [-6.61, 6.39, 22.66], [-6.66, 3.84, 24.47], [-4.59, 5.01, 26.53], [-6.81, 6.38, 27.32], [-8.81, 5.09, 7.2], [-8.81, -5.08, 7.79], [-8.8, -7.62, 9.8], [-8.8, 5.08, 11.72], [-8.8, -5.08, 12.52], [-8.8, 5.08, 14.42], [-8.8, -5.08, 15.23], [0.0, 0.0, 17.17], [-8.8, 5.08, 19.1], [-8.8, -5.08, 19.91], [-8.8, 5.08, 21.81], [-8.79, -5.07, 22.64], [-10.98, 3.81, 24.54], [-8.91, 5.0, 26.58], [-9.02, -5.17, 27.49], [-8.81, -2.54, 7.2], [-2.2, 6.36, 7.79], [-2.2, 3.82, 9.8], [-8.8, -2.54, 11.72], [-2.2, 6.35, 12.52], [-8.8, -2.54, 14.42], [-2.2, 6.35, 15.23], [-2.2, 3.81, 17.17], [-8.8, -2.54, 19.1], [-2.2, 6.35, 19.91], [-8.8, -2.54, 21.81], [-2.22, 6.36, 22.64], [-2.23, 3.83, 24.51], [-8.72, -2.5, 26.8], [-2.32, 6.21, 27.24], [-2.21, 8.9, 7.2], [-2.2, -1.27, 7.79], [-4.4, 7.63, 9.8], [-2.2, 8.9, 11.72], [-2.2, -1.27, 12.52], [-2.2, 8.9, 14.42], [-2.2, -1.27, 15.23], [-4.4, 7.62, 17.17], [-2.2, 8.9, 19.1], [-2.2, -1.27, 19.91], [-2.2, 8.9, 21.81], [-2.18, -1.3, 22.61], [-4.41, 7.64, 24.67], [-2.07, 8.86, 26.64], [-2.0, -1.0, 27.22], [-2.2, 7.07, 46.52], [-3.15, 9.34, 46.51], [-2.6, -0.69, 45.61], [-9.34, -1.94, 45.61], [-2.67, 8.2, 45.69], [-10.35, 1.07, 44.82], [-3.8, 7.71, 44.82], [-2.13, -0.88, 43.24], [-9.82, -1.79, 43.24], [-9.89, 0.82, 42.45], [-4.26, 7.95, 42.44], [-2.12, 5.34, 42.39], [-2.6, 6.45, 41.53], [-2.74, 9.94, 41.53], [-4.94, 8.04, 40.09], [-9.2, 0.73, 40.09], [-2.08, 9.9, 39.24], [-3.26, 6.49, 39.24], [-8.72, -0.38, 39.23], [-2.12, -1.78, 38.37], [-9.82, -0.89, 38.37], [-10.37, 1.97, 36.93], [-3.77, 6.8, 36.93], [-3.81, 9.36, 36.07], [-1.53, 7.03, 36.07], [-8.17, -3.24, 36.08], [-8.65, -2.13, 35.22], [-3.29, -0.54, 35.22], [-2.79, 7.29, 33.26], [-3.22, 9.66, 33.29], [-3.03, -0.55, 32.83], [-9.55, -1.5, 33.16], [-3.0, 8.49, 32.39], [-1.79, 8.71, 31.54], [-4.19, 8.3, 31.52], [-2.25, 0.64, 30.87], [-1.57, 5.6, 30.97], [-1.76, 8.99, 29.22], [-4.68, 8.01, 28.88], [-2.68, 5.34, 30.05], [-2.79, 6.55, 29.13], [-1.43, -0.6, 29.02], [-1.1, 1.35, 46.52], [-2.05, 3.62, 46.51], [-3.7, 5.03, 45.61], [-10.44, 3.78, 45.61], [-1.57, 2.49, 45.69], [-9.25, -4.65, 44.82], [-2.7, 1.99, 44.82], [-3.23, 4.84, 43.24], [-8.72, -7.5, 43.24], [-8.79, -4.9, 42.45], [-3.16, 2.23, 42.44], [-1.02, -0.38, 42.39], [-1.5, 0.73, 41.53], [-1.64, 4.22, 41.53], [-3.84, 2.32, 40.09], [-8.1, -4.98, 40.09], [-0.98, 4.18, 39.24], [-2.16, 0.78, 39.24], [-7.62, -6.1, 39.23], [-3.22, 3.94, 38.37], [-8.72, -6.6, 38.37], [-9.27, -3.74, 36.93], [-2.67, 1.08, 36.93], [-2.7, 3.64, 36.07], [-0.43, 1.32, 36.07], [-9.27, 2.48, 36.08], [-9.75, 3.59, 35.22], [-4.4, 5.17, 35.22], [-1.58, 1.52, 33.81], [-1.76, 3.95, 33.96], [-4.11, 5.07, 32.98], [-10.61, 4.13, 33.04], [-1.77, 2.79, 33.04], [-0.67, 2.92, 32.05], [-3.09, 2.78, 32.35], [-3.98, 5.18, 30.7], [-10.87, 3.88, 30.69], [-8.56, -3.52, 30.2], [-3.64, 2.35, 29.98], [-1.09, 0.48, 29.98], [-0.82, 1.75, 29.26], [-2.37, 4.17, 29.19], [-6.61, 3.26, 46.52], [-7.55, 5.53, 46.51], [-7.0, -4.5, 45.61], [-4.94, 1.87, 45.61], [-7.07, 4.39, 45.69], [-5.95, 4.88, 44.82], [-8.2, 3.9, 44.82], [-6.53, -4.69, 43.24], [-5.42, 2.03, 43.24], [-5.49, 4.63, 42.45], [-8.66, 4.14, 42.44], [-6.52, 1.52, 42.39], [-7.0, 2.64, 41.53], [-7.15, 6.13, 41.53], [-9.35, 4.22, 40.09], [-4.8, 4.55, 40.09], [-6.49, 6.08, 39.24], [-7.66, 2.68, 39.24], [-4.32, 3.43, 39.23], [-6.52, -5.59, 38.37], [-5.42, 2.93, 38.37], [-5.97, 5.79, 36.93], [-8.17, 2.98, 36.93], [-8.21, 5.54, 36.07], [-5.94, 3.22, 36.07], [-3.77, 0.57, 36.08], [-4.25, 1.69, 35.22], [-7.7, -4.36, 35.22], [-6.6, 3.16, 33.86], [-7.66, 5.36, 33.75], [-7.21, -4.58, 32.94], [-5.06, 1.52, 33.0], [-7.24, 4.16, 32.94], [-6.27, 4.6, 31.92], [-8.42, 3.52, 32.31], [-6.46, -5.5, 30.81], [-5.82, 1.83, 30.74], [-5.5, 4.2, 28.92], [-9.17, 4.38, 29.06], [-6.78, 1.17, 29.84], [-7.4, 2.24, 28.99], [-6.78, 6.22, 29.29], [-5.5, -2.46, 46.52], [-6.45, -0.19, 46.51], [-8.1, 1.22, 45.61], [-6.04, 7.59, 45.61], [-5.97, -1.33, 45.69], [-4.85, -0.84, 44.82], [-7.1, -1.82, 44.82], [-7.63, 1.02, 43.24], [-4.32, -3.69, 43.24], [-4.39, -1.08, 42.45], [-7.56, -1.58, 42.44], [-5.42, -4.19, 42.39], [-5.9, -3.08, 41.53], [-6.05, 0.41, 41.53], [-8.25, -1.5, 40.09], [-3.7, -1.17, 40.09], [-5.39, 0.37, 39.24], [-6.56, -3.04, 39.24], [-3.22, -2.29, 39.23], [-7.62, 0.13, 38.37], [-4.32, -2.79, 38.37], [-4.87, 0.07, 36.93], [-7.07, -2.73, 36.93], [-7.11, -0.18, 36.07], [-4.83, -2.5, 36.07], [-4.87, 6.29, 36.08], [-5.35, 7.4, 35.22], [-8.8, 1.36, 35.22], [-5.52, -2.43, 33.77], [-6.67, -0.28, 33.66], [-8.54, 1.17, 32.83], [-5.97, 7.24, 32.97], [-6.19, -1.46, 32.86], [-5.2, -0.95, 31.86], [-7.34, -2.11, 32.19], [-7.85, 0.45, 30.55], [-4.91, -3.63, 31.07], [-4.45, -1.65, 29.58], [-8.75, -1.03, 28.93], [-5.62, -4.5, 30.13], [-6.46, -3.69, 29.21], [-6.03, 0.2, 28.99]], "largest_force_eV_per_A": 0.07}, "notes_on_the_results": {"warnings": ["The joined cell has rearranged, moving an atom of O in Ag₂SO₄ by 1.5 Å, and another search could end elsewhere."]}, "run_times": ["structure search with the learned potential PET-MAD and D3 (273 atoms): 867 s on 16 vCPUs (AMD EPYC).", "r²SCAN+rVV10 potentials and edges of a bulk crystal in our DFT code, 2 runs (5 to 14 atoms): 5 to 7 s each on 16 vCPUs (AMD EPYC).", "HSE06 band edges of a bulk crystal in our DFT code, 2 runs (5 to 14 atoms): 12 to 24 s each on 16 vCPUs (AMD EPYC).", "r²SCAN+rVV10 relaxation of a slab in our DFT code, 3 runs (105 to 273 atoms): 61 to 2,244 s each on 16 vCPUs (AMD EPYC, Intel Xeon).", "r²SCAN+rVV10 single point of a slab in our DFT code, 3 runs (105 to 273 atoms): 54 to 351 s each on 16 vCPUs (AMD EPYC, Intel Xeon)."]}